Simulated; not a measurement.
{"formula": "HgB12H12", "space_group": "C2/c", "property": "effective masses", "method": {"name": "r²SCAN without spin–orbit coupling or phonons, as the bare bands' conductivity masses, averaged over each edge's carriers at 300 K", "program": "The DFT code and BoltzTraP2 26.3.1", "known_error": "In our tests against HSE06 with spin–orbit coupling, r²SCAN's mean masses were 8% off for the electrons of 12 semiconductors and 13% off for the holes of nine, which were mostly too light."}, "notes": ["The layers lie in the ab plane.", "A carrier's mass is the harmonic mean over directions.", "The distance to the next band is the least at one k-point, among the states within 0.1 eV of the edge.", "The remaining notes are on the crystal's structure and ground state.", "The gap in r²SCAN is typically 20 to 30% too narrow, by our tests."], "caution": "The crystal's structure or ground state is in some doubt; see the notes after the results.", "structure": {"cell": {"a": 6.583, "b": 12.75, "c": 11.875, "beta": 99.55}, "sites": [["Hg", "4e", 0, 0.1376, 0.25], ["B", "8f", -0.0005, 0.1594, 0.8935], ["B", "8f", 0.0713, 0.0479, 0.8207], ["B", "8f", 0.073, 0.2727, 0.8213], ["B", "8f", 0.1841, 0.2273, 0.7052], ["B", "8f", 0.1914, 0.0898, 0.7036], ["B", "8f", 0.2355, 0.159, 0.8358], ["H", "8f", -0.0008, 0.1596, -0.0066], ["H", "8f", 0.1021, 0.3412, 0.1035], ["H", "8f", 0.1217, 0.3519, 0.8716], ["H", "8f", 0.1318, 0.0265, 0.3821], ["H", "8f", 0.1775, 0.4598, 0.329], ["H", "8f", 0.1873, 0.2292, 0.3462]], "relaxed_in": "r²SCAN", "starting_structure": "a guess, made by putting other elements into another crystal's structure, and relaxing or resizing it with learned potentials"}, "values": {"electron_mass_mₑ": 1.7, "electron_masses_by_direction_mₑ": {"along b": 0.83, "at 8° from a": 2.6, "at 8° from the normal to the ab plane": 5.4}, "electron_mass_within_layers_mₑ": 1.3, "electron_density_of_states_mass_mₑ": 2.0, "effective_density_of_conduction_states_at_300_K_per_cm3": 7.3e+19, "conduction_bottom_at": "Γ", "distance_to_the_next_conduction_band_eV": 0.0, "hole_mass_mₑ": 1.7, "hole_masses_by_direction_mₑ": {"along b": 0.74, "at 2° from a": 2.4, "at 2° from the normal to the ab plane": 49}, "hole_mass_within_layers_mₑ": 1.1, "hole_density_of_states_mass_mₑ": 3.2, "effective_density_of_valence_states_at_300_K_per_cm3": 1.4e+20, "valence_top_at": "Γ", "distance_to_the_next_valence_band_eV": 0.0}, "ground_state": {"method": "r²SCAN", "program": "dft", "energy_above_hull_meV_per_atom": 7, "magnetic_order": "none"}, "notes_on_the_results": {"notes": ["The remaining notes are on the crystal's structure and ground state.", "The crystal's relaxation moved far from the starting structure.", "Another structure of this formula, one built by analogy with a form of CaB₁₂H₁₂, in space group P-1, lies 5 meV per atom below the crystal."]}, "run_times": {"this_property": ["r²SCAN single point with band energies, 5 runs (50 atoms, 24 k-points): from 14 s (bands at 39 k-points) to 59 s (bands at 257 k-points) on 16 vCPUs, summing to 3.0 min.", "BoltzTraP2, band interpolation and Boltzmann transport (50 atoms, 8 bands, 443 irreducible k-points): 5 s on 4 vCPUs (AMD EPYC).", "Together these used 49 vCPU-minutes."]}}